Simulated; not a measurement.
{"formula": "Sr3GeO", "space_group": "Imma", "property": "orbital make-up of the electronic states", "method": {"name": "r²SCAN+rVV10, with Löwdin's projections of the states", "program": "our DFT code", "known_error": "In our tests on 61 crystals, our DFT code and VASP agreed within 0.05 eV on a centre and 1 point on a share nine times in ten, but another choice of orbitals often changes a share by 10 to 60% of itself, and typically moves a centre by 0.1 eV, or by 0.3 for an early metal's d and 0.7 for a metal's p."}, "notes": ["Our DFT code projects the states on free atoms' orbitals, made orthogonal by Löwdin's method, and our own script averages over energy, so counts and shares are approximate.", "A shell's centre is the mean energy of the middle 80% of its filled states, over all its element's atoms, and its marks are the means around their 10% and 90% points. Its count includes its share of the bonds, so a formally empty shell has one too.", "What a shell has below the lowest energy that is counted, as in the 2s bands of N, O and F, is left out, so its count can be short.", "Energies are from the valence-band top, and states are counted down to −12 eV, or −17 for Ge 4s. A shell may have gaps between its marks, so its centre is a mean and needn't be a level. Weight in a distant band can pull a mark far out, and the centre too.", "The shares of the highest filled and the lowest empty state are means over any states that are degenerate with them. Those within 0.3 eV can differ, since a flatter band nearby can outweigh that state.", "The rest of the states lies in shells that aren't named, such as most elements' outer s, or in no orbital, as between the atoms. Most metals' empty p shells aren't projected on, so their neighbours' counts and shares take in part of that weight.", "The empty d shell of Sr is projected on for the shares, and not for the counts.", "The d shell of Sr is wide enough to take in part of the neighbours' states, so its weight in the filled states can be too high.", "The remaining notes are on the crystal's structure and ground state.", "A measured crystal that otherwise matches it is reported with a distortion to a lower symmetry, which the calculated one lacks."], "caution": "The crystal's structure or ground state is in some doubt; see the notes after the results.", "structure": {"cell": {"a": 7.086, "b": 10.046, "c": 7.129}, "sites": [["Sr", "4e", 0, 0.25, 0.061], ["Sr", "8g", 0.25, 0.5316, 0.25], ["Ge", "4e", 0, 0.25, 0.5044], ["O", "4a", 0, 0, 0]], "relaxed_in": "r²SCAN+rVV10", "starting_structure": "a guess, made by putting other elements into another crystal's structure, and relaxing or resizing it with learned potentials"}, "values": {"filled_shells": {"Ge 4s": {"electrons_per_atom": 1.7, "centre_eV": -7.43, "lower_mark_eV": -7.6, "upper_mark_eV": -7.1}, "Ge 4p": {"electrons_per_atom": 4.4, "centre_eV": -1.22, "lower_mark_eV": -2.0, "upper_mark_eV": -0.7}, "O 2p": {"electrons_per_atom": 5.4, "centre_eV": -4.33, "lower_mark_eV": -4.9, "upper_mark_eV": -3.8}}, "shares_within_0.3_eV_of_the_valence_band_top_percent": {"Ge 4p": 71, "Sr 4d": 24, "O 2p": 1, "the rest": 4}, "shares_within_0.3_eV_of_the_conduction_band_bottom_percent": {"Sr 4d": 86, "Ge 4p": 6, "the rest": 7}, "shares_of_the_highest_filled_state_percent": {"Ge 4p": 86, "Sr 4d": 9, "O 2p": 1, "the rest": 4}, "shares_of_the_lowest_empty_state_percent": {"Sr 4d": 92, "the rest": 7}}, "ground_state": {"method": "r²SCAN+rVV10", "program": "our DFT code", "energy_above_hull_meV_per_atom": 0, "magnetic_order": "none"}, "notes_on_the_results": {"notes": ["The remaining notes are on the crystal's structure and ground state.", "In r²SCAN+rVV10, a gap as narrow as this crystal's is often half the real one, or less."]}, "run_times": {"this_property": ["Our DFT code, r²SCAN+rVV10 single point with density of states, 2 runs (10 atoms, 5×5×5 k-mesh, 10×10×10 k-mesh for the density of states): 22 to 27 s each on 16 vCPUs (AMD EPYC).", "Of these, the runs added for the analysis of the shells (methods run: r²SCAN+rVV10) used 7.2 vCPU-minutes.", "Of these, the runs added for the analysis of the band edges (methods run: r²SCAN+rVV10) used 5.9 vCPU-minutes.", "A calculation may also rest on runs that weren't added for it."]}}